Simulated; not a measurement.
{"formula": "LuBiV2O8", "space_group": "I-4m2", "property": "band gap", "method": {"name": "HSE06, without phonons or spin–orbit coupling, but for the values that name the coupling", "program": "dft", "known_error": "In our tests on 25 oxides of early transition metals to which it gave 2 to 4 eV, HSE06 missed the measured gap, mostly an edge of absorption, by 0.4 eV on average, and was usually too wide."}, "notes": ["HSE06's band edges were sought on its k-mesh, at points where the ground state's bands lie at or near their edges, and where its own levels pointed to a narrower gap. So a place that symmetry doesn't fix is usually taken from those bands, and is only rough.", "The change that spin–orbit coupling makes to the gap is from HSE06 made self-consistent with it.", "Coordinates of k are in the reciprocal axes of the conventional cell."], "structure": {"cell": {"a": 7.163, "c": 6.325}, "sites": [["Lu", "2a", 0, 0, 0], ["Bi", "2c", 0, 0.5, 0.25], ["V", "2b", 0, 0, 0.5], ["V", "2d", 0, 0.5, 0.75], ["O", "8i", 0.1792, 0, 0.6778], ["O", "8i", 0.3118, 0, 0.0824]], "relaxed_in": "r²SCAN", "starting_structure": "a guess, made by putting other elements into another crystal's structure, and relaxing or resizing it with learned potentials"}, "values": {"band_gap_eV": 3.92, "gap_type": "indirect", "valence_top_at": "zone-boundary point k = (0.5, 0.5, 0.5)", "conduction_bottom_at": "Γ", "least_direct_gap_eV": 4.25, "least_direct_gap_at": "near k = (0.4, 0.4, 0.5)", "band_gap_with_spin_orbit_eV": 3.86, "least_direct_gap_with_spin_orbit_eV": 3.9}, "ground_state": {"method": "r²SCAN", "program": "dft", "energy_above_hull_meV_per_atom": 12, "band_gap_eV": 2.93, "band_gap_with_spin_orbit_eV": 2.9, "magnetic_order": "none"}, "run_times": {"this_property": ["HSE06 single point with band energies, 2 runs (12 atoms): 7 s (3×3×3 k-mesh, bands at 2 k-points) and 29 s (4×4×4 k-mesh, bands at 3 k-points) on 16 vCPUs.", "HSE06+SOC single point with band energies (12 atoms, 3×3×3 k-mesh, bands at 2 k-points): 3.0 min on 16 vCPUs (Intel Xeon).", "Together these used 58 vCPU-minutes."]}}